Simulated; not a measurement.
{"property": "how strain changes a point defect's energies", "host": "bixbyite In2O3", "formula": "In2O3", "defect": "P on a site of O", "symbol": "P_O", "method": "Plane-wave PAW DFT, in a supercell of 160 sites with one k-point away from Γ, Gaussian smearing of 0.01 eV and no symmetry, at 0 K and without vibrations, dispersion or spin–orbit coupling. Each charge starts from its own lowest site, structure and spin, which a search of many sites, rebonded shapes and random moves had found in r²SCAN and HSE06, without strain. HSE06 relaxed the atoms to 0.005 eV/Å without strain, and to 0.01 at each strain of the series. DD-r²SCAN and r²SCAN each moved the atoms again, without strain. Each method has its own lattice and elastic constants, and its cutoff's middle is 510 eV in HSE06, 570 eV in DD-r²SCAN and 570 eV in r²SCAN. DD-r²SCAN is a dielectric-dependent global hybrid on r²SCAN, whose 23.2% of exact exchange is the inverse of r²SCAN's optical permittivity. Each relaxed cell was searched for lower electronic states. A strained one starts from the unstrained structure and magnetic order, so another form may come lower under strain. Dipoles come from the stress less the perfect supercell's, averaged over the defect's own symmetry. Charged formation energies have Kumagai and Oba's correction, with r²SCAN's static permittivity and its slope in the strain. Their dipoles take the band edge's own slope, in place of the program's estimated offset.", "known_error": "Against measurements, and as a share of their mean size, HSE06 missed the volumes of 12 dopants in Si, Ge, GaAs and diamond by 20% on average, the pressure shifts of 16 levels in Si, Ge, GaAs and InP by 19%, and the traceless dipoles of 6 defects in Si and diamond by 26%, with every clear sign right. Most of those levels' shifts are largely the band's own. No other host was checked, and so no oxide or nitride.", "definitions": "Strain and stress are positive in tension. The conventional cell's a lies along x and its b in the plane of x and y, and tensors are listed as xx, yy, zz, yz, xz and xy. The elastic dipole is minus the formation energy's slope in the strain, with the atoms' chemical potentials fixed. The relaxation volume is that energy's slope in the pressure, where 1 Å³ is 6.24 meV/GPa. It's the crystal's change of volume at a fixed number of sites. An atom's listed neighbours are only its nearest, and may leave out bonds that are over about a tenth longer. A charged defect's values depend on where its electrons go, and have the Fermi level tied to the valence band's top unless they name the conduction band. Where a strain splits either edge, dipoles and slopes take its mean, while the series takes the highest valence state and the lowest conduction one. Under biaxial strain the crystal is a film on the named plane with a free face, and under uniaxial stress a bar along the named direction with free sides, both by linear elasticity. Slopes are for the printed orientation under each equivalent plane or direction. The series takes at each sign the one that lowers the energy most, as if the defect could turn. The values hold only for the printed form and its copies under the host's symmetry. Any form on an unlike site or along an unlike bond wasn't strained, though it can lie close in energy and have slopes of the other sign.", "notes": ["By the search it can also take the charge +3, +5 and +7, at which it wasn't strained."], "host_crystal": {"space_group": "Ia-3", "a_b_c_Å": {"HSE06": [10.139, 10.139, 10.139], "DD-r²SCAN": [10.079, 10.079, 10.079], "r²SCAN": [10.157, 10.157, 10.157]}, "volume_per_atom_Å3": {"HSE06": 13.03, "DD-r²SCAN": 12.8, "r²SCAN": 13.1}, "bulk_modulus_GPa": {"HSE06": 171, "DD-r²SCAN": 186, "r²SCAN": 169}, "elastic_constants_in_HSE06_GPa": {"C11": 260, "C12": 127, "C44": 67}, "band_gap_eV": {"HSE06": 2.64, "DD-r²SCAN": 3.67, "r²SCAN": 1.67}, "gap_under_pressure_meV_per_GPa": {"HSE06": 37.1, "DD-r²SCAN": 35.6, "r²SCAN": 33.7}, "dipole_to_add_per_unit_charge_for_the_conduction_band_in_HSE06_eV": [6.3, 6.3, 6.3, 0.0, 0.0, 0.0]}, "states": [{"charge": 1, "net_spin_μB": 0, "structure_in_HSE06": {"point_group_within_0.1_Å": "1", "in_words": "One P has 1 O at 1.68 Å and 1 In at 2.34 Å, and lies 0.98 Å from a site of O, which in the perfect crystal has 4 neighbours at a mean 2.18 Å. The host's other largest moves are In by 0.55 Å and O by 0.51 Å.", "nearest_atoms_Å": ["P 0.00 0.00 0.00", "O -0.18 1.22 -1.14", "In 2.29 0.30 -0.34"]}, "Bader_charges_and_volumes_in_HSE06": "P +0.03 e and 19.3 Å³; the perfect host's In +1.97 e and 12.1 Å³; the perfect host's O -1.32 e and 13.6 Å³", "elastic_dipole_eV": {"HSE06": [26.8, 13.2, 11.8, 2.6, 2.6, -3.8], "DD-r²SCAN": [27.9, 13.8, 12.4, 2.7, 2.7, -3.9], "r²SCAN": [26.4, 12.9, 11.6, 2.5, 2.4, -3.6]}, "relaxation_volume_Å3": {"HSE06": 16.2, "DD-r²SCAN": 15.5, "r²SCAN": 16.1}, "relaxation_volume_with_the_Fermi_level_at_the_conduction_band_Å3": {"HSE06": 22.1, "DD-r²SCAN": 21.2, "r²SCAN": 21.5}, "slopes_of_the_formation_energy": {"meV_per_%_of_biaxial_strain": {"(0 0 1)": {"HSE06": -285, "DD-r²SCAN": -293, "r²SCAN": -277}, "(0 1 0)": {"HSE06": -257, "DD-r²SCAN": -264, "r²SCAN": -251}, "(1 0 0)": {"HSE06": 11, "DD-r²SCAN": 21, "r²SCAN": 18}}, "meV_per_%_of_strain_under_uniaxial_stress": {"[1 1 0]": {"HSE06": -46, "DD-r²SCAN": -49, "r²SCAN": -46}, "[1 -1 0]": {"HSE06": -146, "DD-r²SCAN": -152, "r²SCAN": -142}, "[1 0 -1]": {"HSE06": -52, "DD-r²SCAN": -56, "r²SCAN": -53}, "[1 0 1]": {"HSE06": -121, "DD-r²SCAN": -126, "r²SCAN": -117}, "[0 1 -1]": {"HSE06": 38, "DD-r²SCAN": 43, "r²SCAN": 39}, "[0 1 1]": {"HSE06": -30, "DD-r²SCAN": -29, "r²SCAN": -27}}}}], "agreement_of_the_methods": "Each of the defect's volumes and slopes has 3 methods. Of the 11 that aren't close to zero, they agree on every sign, and their range is a median 6% of the largest size.", "series_in_HSE06": {"hydrostatic_pressure": {"volume_change_%": [-1.5, 0.0, 1.5], "pressure_GPa": [2.66, 0.0, -2.47], "band_gap_eV": [2.734, 2.637, 2.543], "charge_+1": {"change_in_formation_energy_meV": [259, 0, -257], "the_same_at_the_conduction_band_meV": [356, 0, -351], "mean_distance_from_P_to_its_1_nearest_O_Å": [1.681, 1.678, 1.675]}}, "biaxial_strain_on_(0 0 1)_unless_another_is_named": {"strain_%": [-2.0, -1.0, 0.0, 1.0, 2.0], "stress_GPa": [-5.54, -2.7, 0.0, 2.56, 4.99], "volume_change_per_unit_strain": 1.02, "band_gap_eV": [2.72, 2.685, 2.637, 2.558, 2.467], "rise_of_the_valence_top_beyond_its_mean_slope_meV": [38, 15, 0, 13, 33], "charge_+1": {"plane": ["(1 0 0)", "(1 0 0)", null, "(0 0 1)", "(0 0 1)"], "change_in_formation_energy_meV": [0, 0, 0, -273, -542], "the_same_at_the_conduction_band_meV": [83, 48, 0, -353, -713], "mean_distance_from_P_to_its_1_nearest_O_Å": [1.675, 1.677, 1.678, 1.674, 1.669]}}, "uniaxial_stress_along_[1 1 0]_unless_another_is_named": {"strain_%": [-1.0, 0.0, 1.0], "stress_GPa": [-1.81, 0.0, 1.74], "volume_change_per_unit_strain": 0.35, "band_gap_eV": [2.654, 2.637, 2.612], "rise_of_the_valence_top_beyond_its_mean_slope_meV": [5, 0, 3], "charge_+1": {"direction": ["[0 1 -1]", null, "[1 -1 0]"], "change_in_formation_energy_meV": [-34, 0, -145], "the_same_at_the_conduction_band_meV": [-18, 0, -171], "mean_distance_from_P_to_its_1_nearest_O_Å": [1.678, 1.678, 1.674]}}}, "run_times": ["HSE06 relaxation and search for lower states of the perfect supercell, in the DFT code (160 atoms): 33 s on one H200.", "HSE06 relaxation and search for lower states, in the DFT code (160 atoms): 37 s on one H200.", "HSE06 relaxations and searches for lower states under strain of the perfect supercell, in the DFT code (160 atoms): 53 s on one H100.", "HSE06 relaxations and searches for lower states under strain of the perfect supercell, in the DFT code, 4 runs (160 atoms): 51 to 116 s each on one H200.", "HSE06 relaxations and searches for lower states under strain, in the DFT code (160 atoms): 220 s on one H200.", "DD-r²SCAN relaxation and search for lower states of the perfect supercell, in the DFT code (160 atoms): 50 s on one H100.", "DD-r²SCAN relaxation and search for lower states, in the DFT code (160 atoms): 52 s on one H200.", "r²SCAN relaxation and search for lower states of the perfect supercell, in the DFT code (160 atoms): 91 s on 16 vCPUs (AMD EPYC).", "r²SCAN relaxation and search for lower states, in the DFT code (160 atoms): 145 s on 16 vCPUs (AMD EPYC)."]}